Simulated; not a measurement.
{"title": "I dissolved in RuAl, between its sites and at its vacancies", "series": ["I in intermetallic compounds, at vacancies", "I in intermetallic compounds, between the sites", "Light impurities in RuAl, at Al vacancies", "Light impurities in RuAl, at Ru vacancies", "Light impurities in RuAl, between the sites"], "method": "Plane-wave PAW DFT in VASP 6.6.1, in a neutral periodic cell of the ideal crystal, of fixed size, with no spin–orbit coupling. The supercells have no spin, though PBEsol tested the guest's main structures for a moment. The learned potentials PET-MAD-S 1.6 and PET-OMat-S 1.0 proposed structures and shaped the optimiser's steps, and give none of the values. r²SCAN relaxed them with quicker settings: a coarse 2×2×2 k-mesh, a smearing of 0.2 eV, a cutoff of 400 eV, and softer PAW datasets, some with fewer semicore shells. Those also gave the guest's force constants, by central differences with the host held still. Its final energies are single points at 500 eV, with the recommended or harder datasets, on a 5×5×5 mesh in the coarse mesh's density (Harris's energy), extrapolated from a smearing of 0.1 eV to none. For those each structure was given any symmetry that it had within 0.1 Å, and stretched to those datasets' lattice, which was relaxed at 800 eV. r²SCAN+rVV10, PBEsol and RPBE gave single points at those structures on the coarse mesh, stretched to each one's own lattice (for r²SCAN+rVV10 only to first order, by the pressure), and take r²SCAN's correction for the mesh and its force constants. Each relaxed its own gases and elements.", "search": "Each potential relaxed the guest from starts all over the crystal and within 2.8 Å of each vacancy, and shook the lowest forms. Forms with a neighbour of another element in the vacancy, and the guest at that neighbour's site, were also sought. r²SCAN screened the unlike low ones by single points, and relaxed the likeliest. A lower form can be missed, and the guest meets no other defect or guest. Twenty random cases were searched again, harder and from another seed but with the same potentials. They gave no lower interstitial, and one trap that was 0.04 eV lower. ", "definitions": "A solution energy is that of putting one guest atom in the crystal, in the lowest form found, and is positive where that costs energy. It's static unless it has the zero-point energies, of the guest and the gas alone. At a vacancy the guest may take the empty site or lie beside it, and the removed atom joins its own pure element (face-centred cubic Al; hexagonal close-packed Ru), so those energies are lower in a crystal that is poor in that element, and the sites are not for one equilibrium. A binding energy is that gained when an interstitial guest meets a vacancy that is already there. A solubility is the guests per host atom in equilibrium with 1 bar of each named gas, for an ideal gas and guests that don't meet. Above about −2 it only says how far the guest's activity must fall for the solution to be dilute, and any compound that the guest forms with the host would cap it. Values at a temperature count the guest's own harmonic vibrations and its equivalent places, but not the host's vibrations, expansion, melting or changes of phase, which can be worth a decade or two. A relaxation volume is the defect's swelling of the crystal at a fixed shape: the rise in the cell's pressure times its volume, over the bulk modulus for an even scaling of the perfect crystal. A free crystal's can differ much where the crystal is anisotropic or its atoms shift under pressure, and a small one even in sign. The strain energy is roughly what the even swelling would release, and hasn't been taken off.", "known_errors": "We found no sound measurement for this sort of guest and host, so these values are unchecked. In tests, a still finer mesh moved solution and binding energies by up to 0.07 eV (6%) in eight cases, harder datasets at 600 eV by up to 0.04 eV (1%) in six, and a self-consistent density moved five solution energies by up to 0.03 eV (1%). Seventeen metals' vacancies were within 3% of a second program's. The fine mesh's own correction can be 0.6 eV (20 to 60%), so the other methods, which borrow it, aren't wholly independent. The cell's size wasn't tested. Relaxation volumes come from the coarse mesh, and were up to 12% off for five interstitials, and probably about 20% for copper's vacancy, though one doubtful test gave 50%.", "doubts": ["Some of these results are doubtful; see the notes after them."], "host": {"name": "RuAl", "structure": "CsCl type", "space_group": "Pm-3m (221)", "r²SCAN lattice constants, Å": [2.983, 2.983, 2.983], "r²SCAN bulk modulus, under a uniform stretch with no relaxation, GPa": 222, "supercell": "108 sites, about 13 Å or more from their images", "formation energy, eV per atom": {"r²SCAN": -0.72, "r²SCAN+rVV10": -0.71, "PBEsol": -0.63, "RPBE": -0.64}, "r²SCAN mean Bader charges, e": {"Ru": -2.05, "Al": 2.05}}, "forms": {"as an interstitial": {"solution energy, eV": {"from I₂ gas": {"static": {"r²SCAN": 8.34, "r²SCAN+rVV10": 8.16, "PBEsol": 7.76, "RPBE": 8.29}, "with zero-point energies": {"r²SCAN": 8.37, "r²SCAN+rVV10": 8.19, "PBEsol": 7.79, "RPBE": 8.32}}, "from HI, leaving H₂": {"static": {"r²SCAN": 8.42, "r²SCAN+rVV10": 8.22, "PBEsol": 7.85, "RPBE": 8.33}, "with zero-point energies": {"r²SCAN": 8.44, "r²SCAN+rVV10": 8.25, "PBEsol": 7.87, "RPBE": 8.36}}}, "agreement": "r²SCAN, r²SCAN+rVV10, PBEsol and RPBE put the static solution energy from I₂ gas from 7.76 to 8.34 eV, a spread of 7% of r²SCAN's value.", "log₁₀ of the solubility in this form": {"under I₂": {"100 °C": {"r²SCAN": -117.1, "r²SCAN+rVV10": -114.9, "PBEsol": -109.7, "RPBE": -116.9}, "400 °C": {"r²SCAN": -66.7, "r²SCAN+rVV10": -65.5, "PBEsol": -62.8, "RPBE": -66.7}, "800 °C": {"r²SCAN": -43.3, "r²SCAN+rVV10": -42.5, "PBEsol": -41.0, "RPBE": -43.4}}, "under HI and H₂": {"100 °C": {"r²SCAN": -118.8, "r²SCAN+rVV10": -116.5, "PBEsol": -111.5, "RPBE": -118.1}, "400 °C": {"r²SCAN": -67.8, "r²SCAN+rVV10": -66.6, "PBEsol": -64.0, "RPBE": -67.6}, "800 °C": {"r²SCAN": -44.1, "r²SCAN+rVV10": -43.3, "PBEsol": -41.9, "RPBE": -44.1}}}, "r²SCAN's lowest form": {"form": "The guest is on a site of Al, 0.07 Å from its centre. Site with no atom of its own within 0.7 Å: Al (3.1 Å from the guest). An atom of Al (3.3 Å from the guest) lies off the sites, or shares one. An atom of Al (3.3 Å from the guest) lies off the sites, or shares one.", "guest's nearest atoms' distances, Å": {"Ru": [2.53, 2.53, 2.55, 2.55, 2.57, 2.57, 2.69, 2.69], "Al": [3.05, 3.12, 3.12, 3.12, 3.12]}, "guest's Bader charge, e": 0.12, "guest's Bader volume, Å³": 16.2, "quanta of the guest's vibrations, meV": [21, 24, 27], "relaxation volume, Å³": 30.0, "strain energy of the fixed cell, eV": 0.43, "atoms around the guest (x y z from it, Å)": "Ru -1.39 -1.39 1.60; Ru 1.39 1.39 1.60; Ru -1.49 -1.49 -1.43; Ru 1.49 1.49 -1.43; Ru 1.49 -1.49 -1.47; Ru -1.49 1.49 -1.47; Ru 1.66 -1.66 1.31; Ru -1.66 1.66 1.31; Al 0.00 0.00 -3.05; Al -3.12 -0.02 0.04; Al -0.02 -3.12 0.04; Al 3.12 0.02 0.04; Al 0.02 3.12 0.04; Al 0.76 -0.76 3.14; Al -0.76 0.76 3.14"}, "other low forms": [{"static energy over that form, eV": {"r²SCAN": 0.0, "r²SCAN+rVV10": 0.05, "PBEsol": 0.36, "RPBE": 0.19}, "in r²SCAN": {"form": "The guest is on a site of Al, 0.13 Å from its centre. Sites with no atom of their own within 0.7 Å: Ru (2.7 Å from the guest), Ru (5.1 Å from the guest). An atom of Al (2.7 Å from the guest) lies off the sites, or shares one. An atom of Ru (3.8 Å from the guest) lies off the sites, or shares one. An atom of Ru (5.9 Å from the guest) lies off the sites, or shares one.", "guest's nearest atoms' distances, Å": {"Ru": [2.48, 2.55, 2.55, 2.57, 2.57, 2.58, 2.6], "Al": [2.75, 3.02, 3.02, 3.04, 3.19]}, "guest's Bader charge, e": -0.02, "guest's Bader volume, Å³": 16.9, "quanta of the guest's vibrations, meV": [24, 25, 26], "relaxation volume, Å³": 33.8, "strain energy of the fixed cell, eV": 0.55, "atoms around the guest (x y z from it, Å)": "Ru 1.43 -1.43 1.43; Ru -1.56 -1.44 1.42; Ru 1.44 1.56 1.42; Ru -1.55 -1.30 -1.58; Ru 1.30 1.55 -1.58; Ru 1.45 -1.45 -1.56; Ru -1.55 1.55 1.40; Al -1.82 1.82 -0.98; Al -0.08 -3.02 -0.11; Al 3.02 0.08 -0.11; Al -0.06 0.06 3.04; Al 0.17 -0.17 -3.18; Al -3.24 -0.07 0.04; Al 0.07 3.24 0.04"}}]}, "at the Al vacancy": {"lone vacancy's formation energy, eV": {"r²SCAN": 3.88, "r²SCAN+rVV10": 3.97, "PBEsol": 3.8, "RPBE": 3.55}, "solution energy, with the making of the vacancy, eV": {"from I₂ gas": {"static": {"r²SCAN": 3.46, "r²SCAN+rVV10": 3.17, "PBEsol": 2.75, "RPBE": 3.67}, "with zero-point energies": {"r²SCAN": 3.49, "r²SCAN+rVV10": 3.2, "PBEsol": 2.78, "RPBE": 3.7}}, "from HI, leaving H₂": {"static": {"r²SCAN": 3.54, "r²SCAN+rVV10": 3.24, "PBEsol": 2.83, "RPBE": 3.71}, "with zero-point energies": {"r²SCAN": 3.57, "r²SCAN+rVV10": 3.26, "PBEsol": 2.86, "RPBE": 3.74}}}, "binding energy, eV": {"static": {"r²SCAN": 8.76, "r²SCAN+rVV10": 8.96, "PBEsol": 8.82, "RPBE": 8.18}, "with zero-point energies": {"r²SCAN": 8.76, "r²SCAN+rVV10": 8.96, "PBEsol": 8.82, "RPBE": 8.18}}, "agreement": "r²SCAN, r²SCAN+rVV10, PBEsol and RPBE put the static binding energy from 8.18 to 8.96 eV, a spread of 9% of r²SCAN's value.", "log₁₀ of the vacancies per host atom that would trap half of the guests": {"100 °C": {"r²SCAN": -116.2, "r²SCAN+rVV10": -119.1, "PBEsol": -117.4, "RPBE": -108.7}, "400 °C": {"r²SCAN": -63.5, "r²SCAN+rVV10": -65.1, "PBEsol": -64.3, "RPBE": -59.5}, "800 °C": {"r²SCAN": -39.0, "r²SCAN+rVV10": -40.1, "PBEsol": -39.7, "RPBE": -36.6}}, "the lone vacancy, in r²SCAN": "Its lowest form found isn't the plain one. Site with no atom of its own within 0.7 Å: Ru (2.6 Å from the emptied site). An atom of Ru (0.3 Å from the emptied site) stands on a site of Al.", "in r²SCAN": {"form": "The guest is on a site of Al, 0.0 Å from its centre.", "guest's nearest atoms' distances, Å": {"Ru": [2.58, 2.58, 2.58, 2.58, 2.58, 2.58, 2.58, 2.58], "Al": [3.1, 3.1, 3.1, 3.1, 3.1, 3.1]}, "guest's Bader charge, e": 0.08, "guest's Bader volume, Å³": 16.2, "quanta of the guest's vibrations, meV": [24, 24, 24], "relaxation volume, Å³": 6.8, "strain energy of the fixed cell, eV": 0.02, "atoms around the guest (x y z from it, Å)": "Ru 1.49 -1.49 -1.49; Ru -1.49 1.49 -1.49; Ru 1.49 1.49 1.49; Ru -1.49 -1.49 -1.49; Ru 1.49 -1.49 1.49; Ru -1.49 1.49 1.49; Ru -1.49 -1.49 1.49; Ru 1.49 1.49 -1.49; Al -3.10 0.00 0.00; Al 0.00 0.00 3.10; Al 0.00 -3.10 0.00; Al 0.00 0.00 -3.10; Al 3.10 0.00 0.00; Al 0.00 3.10 0.00"}}, "at the Ru vacancy": {"lone vacancy's formation energy, eV": {"r²SCAN": 1.81, "r²SCAN+rVV10": 1.9, "PBEsol": 1.77, "RPBE": 1.62}, "solution energy, with the making of the vacancy, eV": {"from I₂ gas": {"static": {"r²SCAN": 3.89, "r²SCAN+rVV10": 3.63, "PBEsol": 3.33, "RPBE": 4.17}, "with zero-point energies": {"r²SCAN": 3.92, "r²SCAN+rVV10": 3.66, "PBEsol": 3.36, "RPBE": 4.2}}, "from HI, leaving H₂": {"static": {"r²SCAN": 3.96, "r²SCAN+rVV10": 3.69, "PBEsol": 3.41, "RPBE": 4.21}, "with zero-point energies": {"r²SCAN": 3.99, "r²SCAN+rVV10": 3.72, "PBEsol": 3.44, "RPBE": 4.24}}}, "binding energy, eV": {"static": {"r²SCAN": 6.26, "r²SCAN+rVV10": 6.43, "PBEsol": 6.2, "RPBE": 5.74}, "with zero-point energies": {"r²SCAN": 6.26, "r²SCAN+rVV10": 6.43, "PBEsol": 6.2, "RPBE": 5.74}}, "agreement": "r²SCAN, r²SCAN+rVV10, PBEsol and RPBE put the static binding energy from 5.74 to 6.43 eV, a spread of 11% of r²SCAN's value.", "log₁₀ of the vacancies per host atom that would trap half of the guests": {"100 °C": {"r²SCAN": -84.3, "r²SCAN+rVV10": -86.7, "PBEsol": -83.9, "RPBE": -77.6}, "400 °C": {"r²SCAN": -46.6, "r²SCAN+rVV10": -48.0, "PBEsol": -46.5, "RPBE": -43.0}, "800 °C": {"r²SCAN": -29.1, "r²SCAN+rVV10": -30.0, "PBEsol": -29.2, "RPBE": -27.0}}, "in r²SCAN": {"form": "The guest is on a site of Al, 0.1 Å from its centre. An atom of Al (2.9 Å from the guest) stands on a site of Ru.", "guest's nearest atoms' distances, Å": {"Ru": [2.5, 2.55, 2.55, 2.55, 2.56, 2.56, 2.56], "Al": [2.86, 3.04, 3.04, 3.04, 3.19, 3.19, 3.19]}, "guest's Bader charge, e": -0.05, "guest's Bader volume, Å³": 17.0, "quanta of the guest's vibrations, meV": [24, 25, 25], "relaxation volume, Å³": 10.8, "strain energy of the fixed cell, eV": 0.06, "atoms around the guest (x y z from it, Å)": "Ru -1.45 1.45 1.45; Ru 1.55 1.43 1.43; Ru -1.43 1.43 -1.55; Ru -1.43 -1.55 1.43; Ru 1.55 -1.55 1.33; Ru -1.33 -1.55 -1.55; Ru 1.55 1.33 -1.55; Al 1.65 -1.65 -1.65; Al 0.06 -0.06 3.04; Al -3.04 -0.06 -0.06; Al 0.06 3.04 -0.06; Al 0.00 -3.19 0.00; Al 3.19 0.00 0.00; Al 0.00 0.00 -3.19"}}}, "notes_on_the_results": {"doubts": ["In the lowest interstitial at least one of the host's atoms has left its own site, which may take a high barrier. The values assume that such an atom stays near, though it may go off altogether and leave the guest with a vacancy.", "The fixed cell holds 0.43 eV of strain with the lowest interstitial, and in a larger one its energy would probably be lower by half of that or more."]}, "run_times": ["a perfect crystal, relaxed in r²SCAN in VASP, 4 runs (1 to 2 atoms): 42 to 171 s each on 32 vCPUs (AMD EPYC, Intel Xeon).", "a perfect crystal, relaxed in PBEsol in VASP, 3 runs (1 to 2 atoms): 27 to 61 s each on 32 vCPUs (AMD EPYC).", "a perfect crystal, relaxed in RPBE in VASP, 3 runs (1 to 2 atoms): 25 to 104 s each on 32 vCPUs (AMD EPYC).", "a perfect crystal, relaxed in r²SCAN+rVV10 in VASP, 3 runs (1 to 2 atoms): 52 to 169 s each on 32 vCPUs (AMD EPYC, Intel Xeon).", "a reference gas, relaxed in r²SCAN in VASP, with its vibrations, 3 runs (2 atoms): 191 to 381 s each on 16 vCPUs (AMD EPYC, Intel Xeon).", "a reference gas, relaxed in PBEsol in VASP, with its vibrations, 3 runs (2 atoms): 65 to 195 s each on 16 vCPUs (AMD EPYC).", "a reference gas, relaxed in RPBE in VASP, with its vibrations, 3 runs (2 atoms): 65 to 102 s each on 16 vCPUs (AMD EPYC).", "a reference gas, relaxed in r²SCAN+rVV10 in VASP, with its vibrations, 3 runs (2 atoms): 435 to 550 s each on 16 vCPUs (AMD EPYC, Intel Xeon).", "single points in r²SCAN and r²SCAN+rVV10 in VASP, with Bader charges by critic2, and r²SCAN's levels on the fine mesh, 10 runs (107 to 109 atoms): 2,554 to 6,571 s each on 32 vCPUs (AMD EPYC, Intel Xeon).", "a PBEsol single point in VASP, on the coarse mesh, 10 runs (107 to 109 atoms): 600 to 1,472 s each on 16 vCPUs (AMD EPYC, Intel Xeon).", "a RPBE single point in VASP, on the coarse mesh, 10 runs (107 to 109 atoms): 712 to 1,159 s each on 16 vCPUs (AMD EPYC).", "a search for forms and paths with the learned potential PET-MAD-S 1.6, which only proposes structures (109 atoms): 3,483 s on 8 vCPUs (AMD EPYC).", "a search for forms and paths with the learned potential PET-OMat-S 1.0, which only proposes structures (109 atoms): 1,489 s on 8 vCPUs (AMD EPYC).", "the choice of the next runs, with any further paths from the learned potential PET-MAD-S 1.6, 14 runs: 5 to 159 s each on 4 vCPUs (AMD EPYC, Intel Xeon).", "a r²SCAN single point in VASP, to screen a proposed structure, 57 runs (107 to 109 atoms): 408 to 1,638 s each on 16 vCPUs (AMD EPYC, Intel Xeon).", "a r²SCAN relaxation in VASP, with the guest's force constants, 7 runs (108 to 109 atoms): 968 to 5,221 s each on 32 vCPUs (AMD EPYC, Intel Xeon).", "a r²SCAN search for a saddle in VASP, with the guest's force constants and a descent to its ends, 6 runs (109 atoms): 2,213 to 5,393 s each on 32 vCPUs (AMD EPYC).", "a r²SCAN search for a saddle in VASP, from an elastic band, with the guest's force constants and a descent to its ends, 2 runs (109 atoms): 12,497 to 13,920 s each on 32 vCPUs (AMD EPYC).", "PBEsol single points in VASP, with and without spin, 4 runs (108 to 109 atoms): 1,151 to 1,380 s each on 16 vCPUs (AMD EPYC, Intel Xeon).", "a search for single sites' forms with the learned potential PET-MAD-S 1.6, which only proposes structures, 2 runs (107 atoms): 273 to 316 s each on 4 vCPUs (AMD EPYC).", "a search for single sites' forms with the learned potential PET-OMat-S 1.0, which only proposes structures, 2 runs (107 atoms): 238 to 246 s each on 4 vCPUs (AMD EPYC).", "a r²SCAN relaxation in VASP, 2 runs (107 atoms): 880 to 1,251 s each on 32 vCPUs (AMD EPYC).", "a search for the guest's forms at a vacancy with the learned potential PET-MAD-S 1.6, which only proposes structures, 4 runs (108 atoms): 148 to 397 s each on 8 vCPUs (AMD EPYC, Intel Xeon).", "a search for the guest's forms at a vacancy with the learned potential PET-OMat-S 1.0, which only proposes structures, 2 runs (108 atoms): 113 to 312 s each on 8 vCPUs (AMD EPYC)."]}